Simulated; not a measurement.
{"formula": "Mg3AlSb3", "space_group": "Pnma", "property": "orbital make-up of the electronic states", "method": {"name": "r²SCAN, with Löwdin's projections of the states", "program": "our DFT code", "known_error": "In our tests on 61 crystals, our DFT code and VASP agreed within 0.05 eV on a centre and 1 point on a share nine times in ten, but another choice of orbitals often changes a share by 10 to 60% of itself, and typically moves a centre by 0.1 eV, or by 0.3 for an early metal's d and 0.7 for a metal's p."}, "notes": ["Our DFT code projects the states on free atoms' orbitals, made orthogonal by Löwdin's method, and our own script averages over energy, so counts and shares are approximate.", "A shell's centre is the mean energy of the middle 80% of its filled states, over all its element's atoms, and its marks are the means around their 10% and 90% points. Its count includes its share of the bonds, so a formally empty shell has one too.", "Energies are from the valence-band top, and states are counted down to −17 eV. A shell may have gaps between its marks, so its centre is a mean and needn't be a level. Weight in a distant band can pull a mark far out, and the centre too.", "The shares of the highest filled and the lowest empty state are means over any states that are degenerate with them. Those within 0.3 eV can differ, since a flatter band nearby can outweigh that state.", "These states are calculated without spin–orbit coupling, which would split Sb 5p."], "caution": "Some of these results are doubtful; see the notes after them.", "structure": {"cell": {"a": 11.888, "b": 4.241, "c": 13.868}, "sites": [["Mg", "4c", 0.0563, 0.25, 0.1028], ["Mg", "4c", 0.2605, 0.25, 0.2839], ["Mg", "4c", 0.3363, 0.25, 0.0033], ["Al", "4c", 0.0621, 0.25, 0.7044], ["Sb", "4c", 0.0446, 0.25, 0.3692], ["Sb", "4c", 0.116, 0.25, 0.8931], ["Sb", "4c", 0.2686, 0.25, 0.6259]], "relaxed_in": "r²SCAN", "starting_structure": "a guess, made by putting other elements into another crystal's structure, and relaxing or resizing it with learned potentials"}, "values": {"filled_shells": {"Al 3p": {"electrons_per_atom": 2.1, "centre_eV": null, "lower_mark_eV": null, "upper_mark_eV": -1.6}, "Sb 5s": {"electrons_per_atom": 1.7, "centre_eV": -9.38, "lower_mark_eV": -10.6, "upper_mark_eV": -5.0}, "Sb 5p": {"electrons_per_atom": 4.5, "centre_eV": -2.63, "lower_mark_eV": -5.1, "upper_mark_eV": -0.8}}, "shares_within_0.3_eV_of_the_valence_band_top_percent": {"Sb 5p": 92, "Al 3p": 1, "Sb 5s": 1, "the rest": 6}, "shares_within_0.3_eV_of_the_conduction_band_bottom_percent": {"Sb 5p": 17, "Al 3p": 8, "Sb 5s": 5, "the rest": 69}, "shares_of_the_highest_filled_state_percent": {"Sb 5p": 96, "the rest": 3}, "shares_of_the_lowest_empty_state_percent": {"Al 3p": 8, "Sb 5p": 8, "Sb 5s": 5, "the rest": 79}}, "ground_state": {"method": "r²SCAN", "program": "our DFT code", "energy_above_hull_meV_per_atom": 104, "magnetic_order": "none"}, "notes_on_the_results": {"notes": ["Part of Al 3p lies far down, among the s bands, which pull its lower mark down to −9.9 eV, and can pull its centre too, which comes out at −5.06 eV, so neither is given as a value.", "The rest of the states lies in shells that aren't named, such as most elements' outer s, or in no orbital, as between the atoms. At the conduction-band bottom it is so large that the named shells are a poor description. Most metals' empty p shells aren't projected on, so their neighbours' counts and shares take in part of that weight.", "The remaining notes are on the crystal's structure and ground state.", "The ground state's band edges weren't searched for again with spin–orbit coupling, so its gap with that may be too wide.", "In r²SCAN, a gap as narrow as this crystal's is often half the real one, or less."]}, "run_times": {"this_property": ["Our DFT code, r²SCAN single point with density of states (28 atoms, 63 k-points, 260-point k-mesh for the density of states): 2.0 min on 16 vCPUs (Intel Xeon)."]}}